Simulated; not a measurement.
{"material": "F-43m ZnS(110) on R-3c Ga₂O₃(01-12)", "family": "junctions of semiconductors and insulators", "design": {"substrate": "Ga2O3 R-3c", "film": "ZnS", "fit": 1}, "method": "One abrupt interface between two stoichiometric slabs in vacuum, at 0 K, with the film strained to the substrate. Indices are on the axes of each space group's standard setting. Each crystal was relaxed beforehand in r²SCAN+rVV10 in VASP. The learned potential PET-MAD ranked its faces and endings, and with D3 chose the arrangement, and but for magnetic metals and some other magnets set the film's thinning and inner displacements and each slab's far face, which DFT holds as they are. r²SCAN+rVV10 in our DFT code (PAW, 480 eV, dipole correction) relaxed up to 6 Å on each side of the interface, and the same atoms of each slab alone, for up to three pairs of endings. The values are those of the pair with the highest work of separation less the cost of its two cuts, which is the potential's less what the bare slabs gain in DFT. Band edges are those of the unstrained bulk crystals in HSE06, plus any spin–orbit shift from r²SCAN in VASP, lined up by the atoms' potentials in each slab's middle, and followed to the interface along any field there.", "check_against_measurements": {"summary": "The valence offsets were compared with published measurements on 103 pairs, whatever face was measured, and the conduction offsets on 40, many of them derived from measured gaps. They were 0.91 and 0.93 eV off (root mean square). Half of the valence offsets were within 0.38 eV, but 19 missed by over 1 eV, and the worst by 3.9 eV. Sorted afterwards, those with a face that is said to be made neutral by a partly filled plane, or with a warning of a field, did no better than predicting no change, and those with a gap of over 6 eV were about 1.2 eV off. The work and the dipole are unchecked. About a fifth of the library was added after this comparison: most of its magnets, ordered alloys and semimetals, every crystal of over 24 atoms, and those with Pr, Nd or a noble gas.", "properties": {"valence offset": {"bar": "missed, with a mean error in a change of 0.92 eV, against a bar of 0.35 and 1.76 for predicting no change", "least_change_taken_as_resolved": "0.95 eV"}, "conduction offset": {"bar": "missed, with a mean error in a change of 0.70 eV, against a bar of 0.35 and 1.42 for predicting no change", "least_change_taken_as_resolved": "0.95 eV"}}}, "known_limit": "Our DFT code often warns that a k-mesh, which is shifted off Γ, lacks the crystal's symmetry. For 107 bulk crystals with that warning, the HSE06 gaps were within 0.1 eV of VASP's. Its effect on the slabs is untested.", "warnings": ["Nothing tests how far the two crystals would react in time, or whether this interface could be grown. Other faces, endings or oxygen contents can give very different values."], "substrate": {"formula": "Ga2O3", "space_group": "R-3c", "lattice_lengths_A": [4.985, 4.985, 13.421], "face": "(01-12)", "cells_in_the_ending": 1, "outer_planes_before_relaxing": "O₂, Ga₂ at 0.3 Å, O₂ at 1.1 Å, Ga₂ at 1.9 Å", "on_the_relaxed_bare_face": "each element's outermost atom lies at a depth of 0.0 Å for O and 0.4 Å for Ga", "hse06_gap_eV": 4.63, "r2scan_rvv10_gap_without_spin_orbit_coupling_eV": 3.53, "spin_orbit_coupling_included": true, "bare_ionisation_energy_eV": 8.15, "bare_electron_affinity_eV": 3.51}, "film": {"formula": "ZnS", "space_group": "F-43m", "lattice_lengths_A": [5.37, 5.37, 5.37], "face": "(110)", "cells_in_the_ending": 1, "outer_planes_before_relaxing": "ZnS, ZnS at 1.9 Å", "on_the_relaxed_bare_face": "each element's outermost atom lies at a depth of 0.0 Å for S and 0.6 Å for Zn", "note": "The lattice lengths are the unstrained crystal's, and the bare levels the strained film's.", "hse06_gap_eV": 3.4, "r2scan_rvv10_gap_without_spin_orbit_coupling_eV": 2.7, "spin_orbit_coupling_included": true, "bare_ionisation_energy_eV": 6.78, "bare_electron_affinity_eV": 3.38}, "fit": "4 cells of ZnS(110) on 3 of Ga₂O₃(01-12), with [001] along [01-1-1], in 79.6 Å² and 230 atoms; the film is strained by −0.9% and −1.5% in the plane and +1.0% along its normal", "values": {"valence_offset_eV": 1.97, "conduction_offset_eV": 0.74, "work_of_separation_J_per_m2": 0.54, "shortest_distance_across_A": 2.0, "interface_dipole_eV": 0.61, "alignment": "staggered (type II), with the lower conduction edge in Ga₂O₃ and the higher valence edge in ZnS"}, "standard_errors": {}, "definitions": {"valence_offset_eV": "The film's valence edge less the substrate's.", "conduction_offset_eV": "The film's conduction edge less the substrate's.", "work_of_separation_J_per_m2": "The energy to part the interface into two relaxed slabs, with the film still strained.", "shortest_distance_across_A": "The shortest distance between an atom of the substrate and one of the film.", "interface_dipole_eV": "How far joining raises the film's levels against the substrate's, from where a common vacuum level puts them."}, "search": ["the learned potential PET-MAD, with D3's dispersion, relaxed 32 placings, and has a work of separation of 0.56 J/m² for this one", "Ga₂O₃ ends, before relaxing and in one cell of its face, in O₂, Ga₂ at 0.3 Å, O₂ at 1.1 Å, Ga₂ at 1.9 Å", "ZnS ends, before relaxing and in one cell of its face, in ZnS, ZnS at 1.9 Å"], "other_endings": [], "bonding": "shortest distance across 2.00 Å (Zn–O, the film's atom first); contacts within 1.17 times their covalent radii and 0.7 Å of both atoms' shortest: Zn–O 2.5 per nm² at 2.00–2.03 Å, S–Ga 2.5 per nm² at 2.46–2.52 Å", "structure": {"cell_A": [[0.0, 5.32, 0.0], [-14.956, 0.0, 0.0], [0.0, 0.0, 50.4]], "symbols": "O O Ga Ga O O Ga Ga O O O O Ga Ga O O Ga Ga O O O O Ga Ga O O Ga Ga O O O O Ga Ga O O Ga Ga O O O O Ga Ga O O Ga Ga O O O O Ga Ga O O Ga Ga O O O O Ga Ga O O Ga Ga O O O O Ga Ga O O Ga Ga O O O O Ga Ga O O Ga Ga O O O O Ga Ga O O Ga Ga O O O O Ga Ga O O Ga Ga O O O O Ga Ga O O Ga Ga O O O O Ga Ga O O Ga Ga O O O O Ga Ga O O Ga Ga O O O O Ga Ga O O Ga Ga O O Zn S Zn S Zn S Zn S Zn S Zn S Zn S Zn S Zn S Zn S Zn S Zn S Zn S Zn S Zn S Zn S Zn S Zn S Zn S Zn S Zn S Zn S Zn S Zn S Zn S Zn S Zn S Zn S Zn S Zn S Zn S Zn S Zn S Zn S Zn S Zn S Zn S Zn S Zn S Zn S", "substrate_atoms": 150, "positions_from_the_learned_potential_A": [[-9.24, 3.52, 7.01], [-8.21, 0.87, 7.01], [-7.65, 2.64, 7.44], [-4.81, 5.3, 7.44], [-5.94, 1.43, 8.0], [-6.52, 4.09, 8.0], [-5.03, 2.93, 8.81], [-7.43, 0.27, 8.81], [-8.26, 2.19, 9.25], [-9.19, 4.85, 9.25], [-6.71, 0.43, 10.6], [-5.75, 3.09, 10.6], [-4.98, 4.99, 10.97], [-7.48, 2.33, 10.97], [-8.46, 3.79, 11.73], [-8.99, 1.13, 11.73], [-7.48, 5.26, 12.49], [-4.99, 2.6, 12.49], [-5.74, 4.5, 12.83], [-6.72, 1.84, 12.83], [-9.21, 2.76, 14.26], [-8.23, 0.1, 14.26], [-7.48, 2.0, 14.59], [-4.99, 4.66, 14.59], [-5.97, 0.81, 15.36], [-6.5, 3.47, 15.36], [-4.99, 2.28, 16.12], [-7.48, 4.94, 16.12], [-8.23, 1.52, 16.46], [-9.21, 4.18, 16.46], [-6.72, 5.1, 17.89], [-5.74, 2.44, 17.89], [-4.99, 4.33, 18.23], [-7.48, 1.67, 18.23], [-8.46, 3.14, 18.98], [-8.99, 0.47, 18.96], [-7.48, 4.61, 19.75], [-5.0, 1.95, 19.74], [-5.74, 3.85, 20.14], [-6.73, 1.19, 20.12], [-9.24, 2.03, 21.44], [-8.28, 4.74, 21.47], [-7.48, 1.34, 21.9], [-4.99, 4.04, 21.92], [-5.99, 0.18, 22.72], [-6.54, 2.82, 22.74], [-4.87, 1.66, 23.27], [-7.66, 4.3, 23.31], [-8.28, 0.77, 23.69], [-9.31, 3.43, 23.56], [-4.25, 3.52, 7.01], [-3.22, 0.87, 7.01], [-2.67, 2.64, 7.44], [-14.78, 5.3, 7.44], [-0.96, 1.43, 8.0], [-1.53, 4.09, 8.0], [-0.04, 2.93, 8.81], [-2.45, 0.27, 8.81], [-3.27, 2.19, 9.25], [-4.2, 4.85, 9.25], [-1.72, 0.43, 10.6], [-0.77, 3.09, 10.6], [-14.95, 4.99, 10.97], [-2.49, 2.33, 10.97], [-3.47, 3.79, 11.73], [-4.01, 1.13, 11.73], [-2.49, 5.26, 12.49], [-0.0, 2.6, 12.49], [-0.76, 4.5, 12.83], [-1.74, 1.84, 12.83], [-4.23, 2.76, 14.26], [-3.25, 0.1, 14.26], [-2.49, 2.0, 14.59], [-0.0, 4.66, 14.59], [-0.98, 0.81, 15.36], [-1.51, 3.47, 15.36], [-0.0, 2.28, 16.12], [-2.49, 4.94, 16.12], [-3.25, 1.52, 16.46], [-4.23, 4.18, 16.46], [-1.74, 5.1, 17.89], [-0.76, 2.44, 17.89], [-0.0, 4.33, 18.23], [-2.49, 1.67, 18.23], [-3.48, 3.14, 18.99], [-4.01, 0.48, 18.98], [-2.51, 4.6, 19.75], [-0.0, 1.95, 19.72], [-0.76, 3.85, 20.12], [-1.72, 1.19, 20.08], [-4.22, 2.03, 21.46], [-3.24, 4.78, 21.52], [-2.49, 1.31, 21.82], [-0.03, 4.07, 21.88], [-1.07, 0.17, 22.68], [-1.56, 2.76, 22.66], [-14.92, 1.71, 23.22], [-2.54, 4.26, 23.46], [-3.37, 0.73, 23.94], [-4.19, 3.4, 23.59], [-14.22, 3.52, 7.01], [-13.19, 0.87, 7.01], [-12.64, 2.64, 7.44], [-9.79, 5.3, 7.44], [-10.93, 1.43, 8.0], [-11.5, 4.09, 8.0], [-10.01, 2.93, 8.81], [-12.42, 0.27, 8.81], [-13.24, 2.19, 9.25], [-14.17, 4.85, 9.25], [-11.7, 0.43, 10.6], [-10.74, 3.09, 10.6], [-9.97, 4.99, 10.97], [-12.47, 2.33, 10.97], [-13.44, 3.79, 11.73], [-13.98, 1.13, 11.73], [-12.46, 5.26, 12.49], [-9.97, 2.6, 12.49], [-10.73, 4.5, 12.83], [-11.71, 1.84, 12.83], [-14.2, 2.76, 14.26], [-13.22, 0.1, 14.26], [-12.46, 2.0, 14.59], [-9.97, 4.66, 14.59], [-10.95, 0.81, 15.36], [-11.48, 3.47, 15.36], [-9.97, 2.28, 16.12], [-12.46, 4.94, 16.12], [-13.22, 1.52, 16.46], [-14.2, 4.18, 16.46], [-11.71, 5.1, 17.89], [-10.73, 2.44, 17.89], [-9.97, 4.33, 18.23], [-12.46, 1.67, 18.23], [-13.45, 3.14, 18.99], [-13.97, 0.48, 18.98], [-12.48, 4.61, 19.75], [-9.96, 1.94, 19.71], [-10.76, 3.86, 20.13], [-11.68, 1.18, 20.08], [-14.18, 2.05, 21.45], [-13.23, 4.82, 21.54], [-12.44, 1.35, 21.8], [-10.06, 4.03, 21.89], [-11.08, 0.18, 22.8], [-11.58, 2.78, 22.72], [-9.88, 1.66, 23.24], [-12.63, 4.29, 23.47], [-13.57, 0.73, 24.04], [-14.3, 3.46, 23.59], [-8.86, 2.66, 42.81], [-10.73, 1.59, 43.39], [-6.99, 0.39, 41.42], [-8.86, 4.35, 41.3], [-8.86, 3.03, 39.38], [-6.99, 1.67, 39.44], [-10.73, 0.38, 37.5], [-8.86, 4.35, 37.5], [-8.86, 3.04, 35.58], [-10.73, 1.69, 35.58], [-6.99, 0.38, 33.66], [-8.86, 4.35, 33.66], [-8.86, 3.04, 31.75], [-6.99, 1.69, 31.75], [-6.95, 0.35, 29.9], [-8.87, 4.39, 29.92], [-8.86, 3.04, 28.05], [-6.94, 1.82, 28.14], [-7.0, 0.18, 26.67], [-8.77, 4.28, 26.18], [-12.6, 2.66, 42.81], [-14.47, 1.59, 43.39], [-10.73, 0.39, 41.42], [-12.6, 4.35, 41.3], [-12.6, 3.03, 39.38], [-10.73, 1.67, 39.44], [-14.47, 0.38, 37.5], [-12.6, 4.35, 37.5], [-12.6, 3.04, 35.58], [-14.47, 1.69, 35.58], [-10.73, 0.38, 33.66], [-12.6, 4.35, 33.66], [-12.6, 3.04, 31.75], [-10.73, 1.69, 31.75], [-10.78, 0.33, 29.9], [-12.65, 4.31, 29.78], [-12.67, 2.9, 27.88], [-10.73, 1.68, 28.03], [-10.66, 5.31, 26.57], [-12.42, 4.13, 25.93], [-1.38, 2.66, 42.81], [-3.25, 1.59, 43.39], [-14.47, 0.39, 41.42], [-1.38, 4.35, 41.3], [-1.38, 3.03, 39.38], [-14.47, 1.67, 39.44], [-3.25, 0.38, 37.5], [-1.38, 4.35, 37.5], [-1.38, 3.04, 35.58], [-3.25, 1.69, 35.58], [-14.47, 0.38, 33.66], [-1.38, 4.35, 33.66], [-1.38, 3.04, 31.75], [-14.47, 1.69, 31.75], [-14.51, 0.4, 29.74], [-1.38, 4.3, 29.74], [-1.39, 3.06, 27.67], [-14.52, 1.58, 27.71], [-14.33, 0.12, 25.76], [-1.45, 4.37, 25.75], [-5.12, 2.66, 42.81], [-6.99, 1.59, 43.39], [-3.25, 0.39, 41.42], [-5.12, 4.35, 41.3], [-5.12, 3.03, 39.38], [-3.25, 1.67, 39.44], [-6.99, 0.38, 37.5], [-5.12, 4.35, 37.5], [-5.12, 3.04, 35.58], [-6.99, 1.69, 35.58], [-3.25, 0.38, 33.66], [-5.12, 4.35, 33.66], [-5.12, 3.04, 31.75], [-3.25, 1.69, 31.75], [-3.2, 0.42, 29.76], [-5.06, 4.38, 29.88], [-5.05, 3.16, 27.89], [-3.26, 1.72, 27.82], [-3.37, 0.38, 25.92], [-5.25, 4.38, 26.01]], "relaxed_positions_A": [[-9.24, 3.52, 7.01], [-8.21, 0.87, 7.01], [-7.65, 2.64, 7.44], [-4.81, 5.3, 7.44], [-5.94, 1.43, 8.0], [-6.52, 4.09, 8.0], [-5.03, 2.93, 8.81], [-7.43, 0.27, 8.81], [-8.26, 2.19, 9.25], [-9.19, 4.85, 9.25], [-6.71, 0.43, 10.6], [-5.75, 3.09, 10.6], [-4.98, 4.99, 10.97], [-7.48, 2.33, 10.97], [-8.46, 3.79, 11.73], [-8.99, 1.13, 11.73], [-7.48, 5.26, 12.49], [-4.99, 2.6, 12.49], [-5.74, 4.5, 12.83], [-6.72, 1.84, 12.83], [-9.21, 2.76, 14.26], [-8.23, 0.1, 14.26], [-7.48, 2.0, 14.59], [-4.99, 4.66, 14.59], [-5.97, 0.81, 15.36], [-6.5, 3.47, 15.36], [-4.99, 2.28, 16.12], [-7.48, 4.94, 16.12], [-8.23, 1.52, 16.46], [-9.21, 4.18, 16.46], [-6.72, 5.1, 17.89], [-5.74, 2.44, 17.89], [-4.99, 4.33, 18.23], [-7.48, 1.67, 18.23], [-8.46, 3.14, 18.97], [-8.99, 0.47, 18.96], [-7.48, 4.61, 19.75], [-5.0, 1.95, 19.74], [-5.74, 3.85, 20.14], [-6.73, 1.19, 20.11], [-9.23, 2.02, 21.43], [-8.28, 4.73, 21.46], [-7.47, 1.34, 21.9], [-4.98, 4.04, 21.92], [-5.99, 0.17, 22.71], [-6.53, 2.83, 22.73], [-4.88, 1.67, 23.26], [-7.66, 4.3, 23.31], [-8.29, 0.78, 23.67], [-9.31, 3.43, 23.55], [-4.25, 3.52, 7.01], [-3.22, 0.87, 7.01], [-2.67, 2.64, 7.44], [-14.78, 5.3, 7.44], [-0.96, 1.43, 8.0], [-1.53, 4.09, 8.0], [-0.04, 2.93, 8.81], [-2.45, 0.27, 8.81], [-3.27, 2.19, 9.25], [-4.2, 4.85, 9.25], [-1.72, 0.43, 10.6], [-0.77, 3.09, 10.6], [-14.95, 4.99, 10.97], [-2.49, 2.33, 10.97], [-3.47, 3.79, 11.73], [-4.01, 1.13, 11.73], [-2.49, 5.26, 12.49], [0.0, 2.6, 12.49], [-0.76, 4.5, 12.83], [-1.74, 1.84, 12.83], [-4.23, 2.76, 14.26], [-3.25, 0.1, 14.26], [-2.49, 2.0, 14.59], [0.0, 4.66, 14.59], [-0.98, 0.81, 15.36], [-1.51, 3.47, 15.36], [0.0, 2.28, 16.12], [-2.49, 4.94, 16.12], [-3.25, 1.52, 16.46], [-4.23, 4.18, 16.46], [-1.74, 5.1, 17.89], [-0.76, 2.44, 17.89], [0.0, 4.33, 18.23], [-2.49, 1.67, 18.23], [-3.47, 3.14, 18.98], [-4.01, 0.48, 18.97], [-2.5, 4.61, 19.75], [-0.01, 1.95, 19.72], [-0.76, 3.85, 20.12], [-1.73, 1.19, 20.07], [-4.22, 2.02, 21.46], [-3.25, 4.78, 21.5], [-2.49, 1.31, 21.83], [-0.03, 4.08, 21.88], [-1.06, 0.17, 22.67], [-1.56, 2.76, 22.65], [-14.92, 1.71, 23.21], [-2.53, 4.26, 23.46], [-3.36, 0.75, 23.9], [-4.19, 3.4, 23.58], [-14.22, 3.52, 7.01], [-13.19, 0.87, 7.01], [-12.64, 2.64, 7.44], [-9.79, 5.3, 7.44], [-10.93, 1.43, 8.0], [-11.5, 4.09, 8.0], [-10.01, 2.93, 8.81], [-12.42, 0.27, 8.81], [-13.24, 2.19, 9.25], [-14.17, 4.85, 9.25], [-11.7, 0.43, 10.6], [-10.74, 3.09, 10.6], [-9.97, 4.99, 10.97], [-12.47, 2.33, 10.97], [-13.44, 3.79, 11.73], [-13.98, 1.13, 11.73], [-12.46, 5.26, 12.49], [-9.97, 2.6, 12.49], [-10.73, 4.5, 12.83], [-11.71, 1.84, 12.83], [-14.2, 2.76, 14.26], [-13.22, 0.1, 14.26], [-12.46, 2.0, 14.59], [-9.97, 4.66, 14.59], [-10.95, 0.81, 15.36], [-11.48, 3.47, 15.36], [-9.97, 2.28, 16.12], [-12.46, 4.94, 16.12], [-13.22, 1.52, 16.46], [-14.2, 4.18, 16.46], [-11.71, 5.1, 17.89], [-10.73, 2.44, 17.89], [-9.97, 4.33, 18.23], [-12.46, 1.67, 18.23], [-13.44, 3.14, 18.98], [-13.97, 0.48, 18.97], [-12.48, 4.61, 19.75], [-9.96, 1.94, 19.71], [-10.76, 3.85, 20.12], [-11.69, 1.18, 20.08], [-14.18, 2.05, 21.44], [-13.22, 4.81, 21.52], [-12.45, 1.34, 21.81], [-10.06, 4.03, 21.88], [-11.08, 0.17, 22.78], [-11.58, 2.78, 22.7], [-9.88, 1.66, 23.23], [-12.62, 4.28, 23.47], [-13.55, 0.74, 24.0], [-14.29, 3.46, 23.58], [-8.86, 2.68, 42.8], [-10.73, 1.61, 43.39], [-6.98, 0.41, 41.42], [-8.85, 4.37, 41.3], [-8.85, 3.05, 39.38], [-6.98, 1.69, 39.44], [-10.72, 0.4, 37.5], [-8.85, 4.37, 37.5], [-8.85, 3.06, 35.58], [-10.72, 1.71, 35.58], [-6.98, 0.4, 33.66], [-8.85, 4.37, 33.66], [-8.85, 3.06, 31.74], [-6.98, 1.71, 31.74], [-6.94, 0.37, 29.91], [-8.86, 4.41, 29.91], [-8.85, 3.05, 28.05], [-6.93, 1.84, 28.14], [-6.99, 0.22, 26.65], [-8.74, 4.28, 26.16], [-12.6, 2.68, 42.8], [-14.47, 1.61, 43.39], [-10.72, 0.41, 41.42], [-12.59, 4.37, 41.3], [-12.59, 3.05, 39.38], [-10.72, 1.69, 39.44], [-14.46, 0.4, 37.5], [-12.59, 4.37, 37.5], [-12.59, 3.06, 35.58], [-14.46, 1.71, 35.58], [-10.72, 0.4, 33.66], [-12.59, 4.37, 33.66], [-12.59, 3.06, 31.74], [-10.72, 1.71, 31.74], [-10.77, 0.35, 29.9], [-12.64, 4.33, 29.77], [-12.67, 2.93, 27.89], [-10.72, 1.7, 28.02], [-10.62, 5.35, 26.54], [-12.39, 4.15, 25.92], [-1.38, 2.68, 42.8], [-3.25, 1.61, 43.39], [-14.46, 0.41, 41.42], [-1.37, 4.37, 41.3], [-1.37, 3.05, 39.38], [-14.46, 1.69, 39.44], [-3.24, 0.4, 37.5], [-1.38, 4.37, 37.5], [-1.38, 3.06, 35.58], [-3.24, 1.71, 35.58], [-14.46, 0.4, 33.66], [-1.38, 4.37, 33.66], [-1.38, 3.06, 31.74], [-14.46, 1.71, 31.74], [-14.51, 0.43, 29.75], [-1.37, 4.32, 29.73], [-1.38, 3.09, 27.68], [-14.51, 1.6, 27.7], [-14.3, 0.16, 25.75], [-1.44, 4.39, 25.73], [-5.12, 2.68, 42.8], [-6.99, 1.61, 43.39], [-3.24, 0.41, 41.42], [-5.11, 4.37, 41.3], [-5.11, 3.05, 39.38], [-3.24, 1.69, 39.44], [-6.98, 0.4, 37.5], [-5.11, 4.37, 37.5], [-5.11, 3.06, 35.58], [-6.98, 1.71, 35.58], [-3.24, 0.4, 33.66], [-5.11, 4.37, 33.66], [-5.11, 3.06, 31.74], [-3.24, 1.71, 31.74], [-3.19, 0.45, 29.77], [-5.06, 4.4, 29.87], [-5.04, 3.19, 27.9], [-3.25, 1.74, 27.81], [-3.36, 0.41, 25.91], [-5.23, 4.39, 25.99]], "largest_force_eV_per_A": 0.072}, "run_times": ["structure search with the learned potential PET-MAD and D3 (230 atoms): 553 s on 16 vCPUs (AMD EPYC).", "r²SCAN+rVV10 potentials and edges of a bulk crystal in our DFT code, 2 runs (2 to 10 atoms): 4 to 5 s each on 16 vCPUs (AMD EPYC).", "HSE06 band edges of a bulk crystal in our DFT code, 2 runs (2 to 10 atoms): 7 to 9 s each on 16 vCPUs (AMD EPYC, Intel Xeon).", "r²SCAN+rVV10 relaxation of a slab in our DFT code, 3 runs (80 to 230 atoms): 39 to 1,452 s each on 16 vCPUs (AMD EPYC).", "r²SCAN+rVV10 single point of a slab in our DFT code, 3 runs (80 to 230 atoms): 58 to 251 s each on 16 vCPUs (AMD EPYC, Intel Xeon)."]}